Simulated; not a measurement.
{"material": "I4₁/a BaWO₄(001) on I-42m Ag₂ZnSnS₄(001)", "family": "junctions of semiconductors and insulators", "design": {"substrate": "Ag2ZnSnS4", "film": "BaWO4", "fit": 1}, "method": "One abrupt interface between two stoichiometric slabs in vacuum, at 0 K, with the film strained to the substrate. Indices are on the axes of each space group's standard setting. Each crystal was relaxed beforehand in r²SCAN+rVV10 in VASP. The learned potential PET-MAD ranked its faces and endings, and with D3 chose the arrangement, and but for magnetic metals and some other magnets set the film's thinning and inner displacements and each slab's far face, which DFT holds as they are. r²SCAN+rVV10 in our DFT code (PAW, 480 eV, dipole correction) relaxed up to 6 Å on each side of the interface, and the same atoms of each slab alone, for up to three pairs of endings. The values are those of the pair with the highest work of separation less the cost of its two cuts, which is the potential's less what the bare slabs gain in DFT. Band edges are those of the unstrained bulk crystals in HSE06, plus any spin–orbit shift from r²SCAN in VASP, lined up by the atoms' potentials in each slab's middle, and followed to the interface along any field there.", "check_against_measurements": {"summary": "The valence offsets were compared with published measurements on 103 pairs, whatever face was measured, and the conduction offsets on 40, many of them derived from measured gaps. They were 0.91 and 0.93 eV off (root mean square). Half of the valence offsets were within 0.38 eV, but 19 missed by over 1 eV, and the worst by 3.9 eV. Sorted afterwards, those with a face that is said to be made neutral by a partly filled plane, or with a warning of a field, did no better than predicting no change, and those with a gap of over 6 eV were about 1.2 eV off. The work and the dipole are unchecked. About a fifth of the library was added after this comparison: most of its magnets, ordered alloys and semimetals, every crystal of over 24 atoms, and those with Pr, Nd or a noble gas.", "properties": {"valence offset": {"bar": "missed, with a mean error in a change of 0.92 eV, against a bar of 0.35 and 1.76 for predicting no change", "least_change_taken_as_resolved": "0.95 eV"}, "conduction offset": {"bar": "missed, with a mean error in a change of 0.70 eV, against a bar of 0.35 and 1.42 for predicting no change", "least_change_taken_as_resolved": "0.95 eV"}}}, "warnings": ["Nothing tests how far the two crystals would react in time, or whether this interface could be grown. Other faces, endings or oxygen contents can give very different values."], "caution": "Some of these results are doubtful; see the notes after them.", "substrate": {"formula": "Ag2ZnSnS4", "space_group": "I-42m", "lattice_lengths_A": [5.451, 5.451, 12.152], "face": "(001)", "cells_in_the_ending": 1, "outer_planes_before_relaxing": "Ag, S₂ at 1.6 Å (the cut goes through a plane of Ag₂, and leaves it partly filled, with Ag)", "on_the_relaxed_bare_face": "each element's outermost atom lies at a depth of 0.0 Å for Ag, 0.4 Å for S, 1.8 Å for Zn and 1.9 Å for Sn", "hse06_gap_eV": 1.32, "r2scan_rvv10_gap_without_spin_orbit_coupling_eV": 0.64, "spin_orbit_coupling_included": true, "bare_ionisation_energy_eV": 5.62, "bare_electron_affinity_eV": 4.3}, "film": {"formula": "BaWO4", "space_group": "I4_1/a", "lattice_lengths_A": [5.609, 5.609, 12.56], "face": "(001)", "cells_in_the_ending": 1, "outer_planes_before_relaxing": "O₂, BaW at 1.0 Å, O₂ at 2.0 Å", "on_the_relaxed_bare_face": "each element's outermost atom lies at a depth of 0.0 Å for O, 0.9 Å for Ba and 1.0 Å for W", "note": "The lattice lengths are the unstrained crystal's, and the bare levels the strained film's.", "hse06_gap_eV": 6.22, "r2scan_rvv10_gap_without_spin_orbit_coupling_eV": 5.19, "spin_orbit_coupling_included": true, "bare_ionisation_energy_eV": 8.04, "bare_electron_affinity_eV": 1.83}, "fit": "1 cell of BaWO₄(001) on 1 of Ag₂ZnSnS₄(001), with [010] along [100], in 29.7 Å² and 68 atoms; the film is strained by −2.8% and −2.8% in the plane and +1.9% along its normal", "values": {"valence_offset_eV": -2.98, "conduction_offset_eV": 1.91, "work_of_separation_J_per_m2": 0.55, "shortest_distance_across_A": 2.51, "interface_dipole_eV": -0.56, "alignment": "straddling (type I), with the lower conduction edge in Ag₂ZnSnS₄ and the higher valence edge in Ag₂ZnSnS₄"}, "standard_errors": {}, "definitions": {"valence_offset_eV": "The film's valence edge less the substrate's.", "conduction_offset_eV": "The film's conduction edge less the substrate's.", "work_of_separation_J_per_m2": "The energy to part the interface into two relaxed slabs, with the film still strained.", "shortest_distance_across_A": "The shortest distance between an atom of the substrate and one of the film.", "interface_dipole_eV": "How far joining raises the film's levels against the substrate's, from where a common vacuum level puts them."}, "search": ["the learned potential PET-MAD, with D3's dispersion, relaxed 32 placings, and has a work of separation of 0.55 J/m² for this one", "Ag₂ZnSnS₄ ends, before relaxing and in one cell of its face, in Ag, S₂ at 1.6 Å (the cut goes through a plane of Ag₂, and leaves it partly filled, with Ag)", "BaWO₄ ends, before relaxing and in one cell of its face, in O₂, BaW at 1.0 Å, O₂ at 2.0 Å"], "other_endings": [], "bonding": "shortest distance across 2.51 Å (O–Ag, the film's atom first); contacts within 1.17 times their covalent radii and 0.7 Å of both atoms' shortest: none", "structure": {"cell_A": [[5.451, 0.0, 0.0], [0.0, 5.451, 0.0], [0.0, 0.0, 56.0]], "symbols": "Ag S S Zn Sn S S Ag Ag S S Zn Sn S S Ag Ag S S Zn Sn S S Ag Ag S S Zn Sn S S Ag O O Ba W O O O O Ba W O O O O Ba W O O O O Ba W O O O O Ba W O O O O Ba W O O", "substrate_atoms": 32, "positions_from_the_learned_potential_A": [[2.72, 0.0, 7.07], [1.13, 1.62, 7.48], [4.31, 3.84, 7.48], [2.72, 2.73, 8.87], [5.45, 0.0, 8.93], [4.03, 1.4, 10.32], [1.42, 4.07, 10.32], [0.0, 2.73, 11.96], [2.73, 0.0, 11.96], [4.12, 4.12, 13.6], [1.33, 1.33, 13.6], [0.0, 0.0, 15.0], [2.73, 2.73, 15.0], [1.33, 4.12, 16.4], [4.12, 1.33, 16.4], [2.73, 0.0, 18.04], [0.0, 2.73, 18.04], [1.4, 1.4, 19.68], [4.05, 4.05, 19.68], [2.73, 2.73, 21.07], [0.0, 0.0, 21.07], [4.05, 1.4, 22.47], [1.4, 4.05, 22.47], [0.0, 2.73, 24.11], [2.73, 0.0, 24.11], [4.17, 4.13, 25.75], [1.28, 1.32, 25.75], [0.0, 5.44, 27.24], [2.73, 2.72, 27.1], [1.63, 4.31, 28.56], [3.84, 1.13, 28.56], [0.01, 2.72, 29.17], [0.75, 3.91, 48.93], [4.75, 1.44, 48.93], [2.75, 5.4, 48.01], [0.03, 2.67, 47.9], [1.35, 1.91, 46.95], [4.16, 3.44, 46.95], [4.22, 0.68, 45.78], [1.29, 4.66, 45.78], [2.75, 2.67, 44.77], [0.03, 5.4, 44.76], [4.71, 4.16, 43.74], [0.79, 1.18, 43.74], [3.52, 1.18, 42.6], [1.99, 4.16, 42.59], [0.03, 2.67, 41.57], [2.75, 5.4, 41.57], [3.99, 4.63, 40.54], [1.52, 0.72, 40.54], [1.52, 3.44, 39.39], [3.99, 1.9, 39.39], [0.03, 5.4, 38.37], [2.75, 2.67, 38.37], [1.99, 1.43, 37.34], [3.52, 3.91, 37.34], [0.8, 3.91, 36.2], [4.71, 1.43, 36.2], [2.75, 5.4, 35.2], [0.03, 2.67, 35.17], [1.28, 1.94, 34.14], [4.24, 3.43, 34.14], [4.18, 0.73, 33.06], [1.37, 4.67, 32.99], [2.77, 2.68, 31.91], [0.03, 5.44, 32.09], [4.74, 4.21, 31.05], [0.71, 1.26, 31.07]], "relaxed_positions_A": [[2.72, 0.0, 7.07], [1.13, 1.62, 7.48], [4.31, 3.84, 7.48], [2.72, 2.73, 8.87], [5.45, 0.0, 8.93], [4.03, 1.4, 10.32], [1.42, 4.07, 10.32], [0.0, 2.73, 11.96], [2.73, 0.0, 11.96], [4.12, 4.12, 13.6], [1.33, 1.33, 13.6], [0.0, 0.0, 15.0], [2.73, 2.73, 15.0], [1.33, 4.12, 16.4], [4.12, 1.33, 16.4], [2.73, 0.0, 18.04], [0.0, 2.73, 18.04], [1.4, 1.4, 19.68], [4.05, 4.05, 19.68], [2.73, 2.73, 21.07], [0.0, 0.0, 21.07], [4.05, 1.4, 22.47], [1.4, 4.05, 22.47], [0.0, 2.73, 24.11], [2.73, 0.0, 24.11], [4.17, 4.13, 25.76], [1.29, 1.32, 25.76], [0.0, 5.45, 27.25], [2.73, 2.73, 27.11], [1.63, 4.32, 28.58], [3.83, 1.14, 28.58], [0.01, 2.72, 29.17], [0.74, 3.91, 48.89], [4.73, 1.44, 48.89], [2.74, 5.4, 47.97], [0.02, 2.67, 47.86], [1.34, 1.91, 46.92], [4.15, 3.44, 46.91], [4.21, 0.68, 45.75], [1.28, 4.66, 45.74], [2.74, 2.67, 44.73], [0.02, 5.4, 44.73], [4.7, 4.16, 43.7], [0.78, 1.18, 43.7], [3.51, 1.18, 42.56], [1.98, 4.16, 42.56], [0.02, 2.67, 41.53], [2.74, 5.4, 41.53], [3.98, 4.63, 40.5], [1.51, 0.72, 40.51], [1.51, 3.44, 39.36], [3.98, 1.9, 39.36], [0.02, 5.4, 38.33], [2.74, 2.67, 38.33], [1.98, 1.43, 37.3], [3.51, 3.91, 37.3], [0.79, 3.91, 36.16], [4.7, 1.43, 36.16], [2.74, 5.39, 35.17], [0.02, 2.67, 35.13], [1.29, 1.93, 34.11], [4.24, 3.44, 34.1], [4.19, 0.75, 33.06], [1.36, 4.64, 32.98], [2.77, 2.67, 31.86], [0.03, 5.43, 32.09], [4.71, 4.22, 31.05], [0.72, 1.24, 31.06]], "largest_force_eV_per_A": 0.074}, "notes_on_the_results": {"known_limit": "Our DFT code often warns that a k-mesh, which is shifted off Γ, lacks the crystal's symmetry. For 107 bulk crystals with that warning, the HSE06 gaps were within 0.1 eV of VASP's. Its effect on the slabs is untested. ", "warnings": ["Ag₂ZnSnS₄'s bare levels, and so the dipole, are those of its partly filled plane, and may be far from a real surface's. So may the line-up, where the crystals hardly bond.", "In the slab of BaWO₄, the elements' potentials have shifted from the bulk's by amounts that differ by 0.29 eV, and their mean places its edges."]}, "run_times": ["structure search with the learned potential PET-MAD and D3 (68 atoms): 127 s on 16 vCPUs (AMD EPYC).", "r²SCAN+rVV10 potentials and edges of a bulk crystal in our DFT code, 2 runs (8 to 12 atoms): 5 to 6 s each on 16 vCPUs (AMD EPYC).", "HSE06 band edges of a bulk crystal in our DFT code, 2 runs (8 to 12 atoms): 12 to 25 s each on 16 vCPUs (AMD EPYC, Intel Xeon).", "r²SCAN+rVV10 relaxation of a slab in our DFT code, 3 runs (32 to 68 atoms): 22 to 132 s each on 16 vCPUs (AMD EPYC).", "r²SCAN+rVV10 single point of a slab in our DFT code, 3 runs (32 to 68 atoms): 12 to 37 s each on 16 vCPUs (AMD EPYC)."]}